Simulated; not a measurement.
{"formula": "Lu2ZnO4", "space_group": "C2/m", "property": "phonon spectrum", "method": {"name": "harmonic phonons by finite displacements in r²SCAN", "program": "The DFT code for the forces and phonopy 4.13 for the interpolation, with our own scripts for the force constants and sums", "known_error": "In our tests of r²SCAN on insulators without moments, the highest optical frequency at Γ, without any longitudinal shift, was typically 1.3% from the measured one (91 crystals) and the entropy at 298 K 1.2% (62), with nine in ten within about 6 and 4%, but one soft polar mode was 30% too low."}, "notes": ["The force constants are from frozen waves at 6 distinct wavevectors, on a superlattice that is at least 6 Å across.", "The LO–TO splitting is from Born charges and ε∞ found by perturbation theory with r²SCAN.", "The optical frequencies at Γ are without the shift of the longitudinal modes.", "On a superlattice under 10 Å across the displacements may be off by 5% or more, since it has few of the long waves on which they rest.", "The sums over the modes are given whether or not the crystal survives to each temperature, and leave out anharmonicity and thermal expansion.", "An instability between the calculated wavevectors could be missed, as could a weak one to a uniform strain.", "The Debye temperature is that of a Debye spectrum with the same mean frequency, and can lie far from the usual one, which rests on the sound waves.", "The dispersion's lines are in the reciprocal axes of the conventional cell, and run from Γ up to the wave that doubles the primitive cell. A point with * is interpolated, which is least sure for the lowest branches, and can make a real mode imaginary. At ζ = 0 the longitudinal modes have their shift for that direction. On a superlattice under 10 Å across, a low mode with * can be off by half or more, as one was in our test of HfVGe.", "Wavevectors q are in the reciprocal axes of the conventional cell.", "The remaining notes are on the crystal's structure and ground state.", "The gap in r²SCAN is typically 20 to 30% too narrow, by our tests."], "caution": "The crystal's structure or ground state is in some doubt; see the notes after the results.", "values": {"has_imaginary_modes": false, "highest_frequency_cm-1": 753, "optical_frequencies_at_gamma_cm-1": [58, 82, 85, 92, 95, 102, 107, 108, 132, 132, 174, 179, 200, 224, 229, 240, 267, 269, 270, 285, 308, 318, 331, 332, 356, 377, 398, 407, 447, 459, 472, 479, 523, 543, 625, 644, 649, 689, 710], "highest_longitudinal_frequency_at_gamma_cm-1": 753, "frequencies_at_zone_boundary_cm-1": {"q = (0, 0, 1/2)": [39, 44, 49, 64, 80, 84, 87, 91, 100, 112, 119, 124, 141, 146, 182, 196, 228, 238, 246, 250, 269, 291, 295, 307, 308, 345, 356, 379, 397, 405, 442, 444, 458, 474, 474, 544, 588, 626, 643, 651, 709, 722], "q = (1, 0, 1/2)": [49, 64, 70, 75, 79, 83, 98, 102, 103, 113, 117, 130, 141, 150, 176, 181, 224, 228, 250, 254, 284, 285, 295, 321, 330, 346, 363, 374, 382, 384, 430, 434, 462, 474, 501, 537, 556, 618, 655, 658, 693, 743], "q = (1, 0, 0)": [65, 66, 66, 75, 82, 84, 92, 94, 96, 118, 121, 124, 144, 153, 162, 197, 220, 232, 247, 271, 272, 278, 295, 297, 325, 326, 371, 381, 385, 423, 429, 456, 461, 475, 511, 520, 573, 610, 652, 662, 679, 734], "q = (1/2, 1/2, 1/2)": [70, 76, 79, 96, 103, 110, 116, 122, 124, 130, 145, 150, 183, 186, 190, 193, 228, 237, 260, 270, 296, 307, 321, 322, 336, 345, 347, 371, 380, 394, 403, 446, 454, 500, 505, 510, 561, 586, 631, 644, 679, 698], "q = (1/2, 1/2, 0)": [74, 74, 82, 83, 107, 116, 116, 127, 129, 133, 146, 147, 178, 181, 185, 195, 225, 238, 257, 264, 292, 313, 324, 325, 343, 353, 353, 361, 378, 389, 398, 451, 456, 492, 502, 515, 564, 586, 627, 649, 679, 695]}, "dispersion_cm-1": {"(ζ, 0, 0)": {"ζ = 0": [0, 0, 0, 58, 82, 85, 92, 95, 104, 107, 108, 132, 132, 174, 179, 200, 224, 229, 246, 267, 269, 285, 295, 311, 318, 332, 356, 377, 398, 403, 447, 459, 472, 479, 498, 524, 565, 625, 649, 651, 700, 710], "ζ = 1/2*": [38, 47, 64, 65, 81, 83, 88, 93, 101, 113, 116, 124, 133, 159, 188, 190, 222, 234, 243, 270, 273, 278, 288, 306, 321, 342, 361, 374, 392, 416, 435, 460, 468, 474, 505, 522, 570, 617, 647, 662, 684, 726], "ζ = 1": [65, 66, 66, 75, 82, 84, 92, 94, 96, 118, 121, 124, 144, 153, 162, 197, 220, 232, 247, 271, 272, 278, 295, 297, 325, 326, 371, 381, 385, 423, 429, 456, 461, 475, 511, 520, 573, 610, 652, 662, 679, 734]}, "(0, ζ, 0)": {"ζ = 0": [0, 0, 0, 58, 82, 91, 92, 95, 102, 107, 112, 132, 132, 174, 179, 200, 229, 240, 248, 269, 270, 285, 308, 318, 331, 332, 356, 359, 377, 407, 447, 448, 459, 479, 523, 543, 559, 625, 644, 649, 689, 710], "ζ = 1/2*": [66, 77, 81, 93, 103, 115, 116, 124, 128, 135, 144, 150, 176, 182, 187, 193, 229, 236, 259, 262, 311, 315, 321, 323, 334, 336, 351, 363, 379, 396, 401, 454, 456, 489, 502, 518, 562, 585, 628, 649, 679, 695], "ζ = 1": [65, 66, 66, 75, 82, 84, 92, 94, 96, 118, 121, 124, 144, 153, 162, 197, 220, 232, 247, 271, 272, 278, 295, 297, 325, 326, 371, 381, 385, 423, 429, 456, 461, 475, 511, 520, 573, 610, 652, 662, 679, 734]}, "(0, 0, ζ)": {"ζ = 0": [0, 0, 0, 58, 82, 85, 92, 95, 102, 107, 108, 132, 133, 179, 181, 200, 224, 229, 240, 267, 269, 285, 297, 314, 318, 332, 356, 377, 398, 399, 434, 447, 459, 472, 479, 543, 588, 625, 646, 649, 710, 722], "ζ = 1/4*": [22, 30, 51, 54, 81, 84, 89, 93, 97, 101, 116, 133, 141, 159, 183, 198, 226, 234, 245, 253, 273, 285, 299, 311, 314, 338, 354, 378, 398, 403, 437, 447, 458, 473, 477, 543, 588, 625, 644, 650, 710, 722], "ζ = 1/2": [39, 44, 49, 64, 80, 84, 87, 91, 100, 112, 119, 124, 141, 146, 182, 196, 228, 238, 246, 250, 269, 291, 295, 307, 308, 345, 356, 379, 397, 405, 442, 444, 458, 474, 474, 544, 588, 626, 643, 651, 709, 722]}}, "density_of_states": {"bin_width_cm-1": 40, "percent_of_modes": [0, 7, 13, 10, 7, 5, 6, 8, 8, 6, 4, 6, 5, 2, 3, 3, 4, 3, 1]}, "mean_frequency_cm-1": 309, "mean_frequency_by_element_cm-1": {"Lu": 141, "Zn": 178, "O": 426}, "debye_temperature_of_the_mean_frequency_K": 592, "widest_gap_cm-1": 20, "branch_groups": [{"branches": 16, "range_cm-1": [0, 200], "kinetic_energy_percent": {"Lu": 68, "Zn": 27}}, {"branches": 24, "range_cm-1": [220, 664], "kinetic_energy_percent": {"O": 89}}, {"branches": 2, "range_cm-1": [671, 753], "kinetic_energy_percent": {"O": 88, "Zn": 12}}], "zero_point_energy_meV_per_atom": 57.4, "vibrational_free_energy_meV_per_atom": {"50 K": 57, "100 K": 55, "200 K": 43, "298 K": 23, "600 K": -77, "1000 K": -265}, "vibrational_entropy_J_per_K_mol_atoms": {"50 K": 2.1, "100 K": 6.8, "200 K": 16.0, "298 K": 23.3, "600 K": 38.8, "1000 K": 51.1}, "isochoric_heat_capacity_J_per_K_mol_atoms": {"50 K": 4.3, "100 K": 9.7, "200 K": 16.7, "298 K": 20.1, "600 K": 23.5, "1000 K": 24.4}, "isochoric_specific_heat_at_298_K_J_per_g_K": 0.294, "mean_on_site_force_constant_N_per_m": {"Lu": 262, "Zn": 204, "O": 191}, "rms_displacement_along_one_axis_at_298_K_Å": {"Lu": 0.065, "Zn": 0.101, "O": 0.077}, "rms_displacement_along_one_axis_at_0_K_Å": {"Lu": 0.029, "Zn": 0.047, "O": 0.054}, "rms_displacement_by_axis_at_298_K_Å": {"Lu": {"a": 0.068, "b": 0.062, "c": 0.067}, "Zn": {"a": 0.076, "b": 0.12, "c": 0.075}, "O": {"a": 0.073, "b": 0.08, "c": 0.075}}}, "structure": {"cell": {"a": 13.191, "b": 3.449, "c": 9.628, "beta": 121.97}, "sites": [["Lu", "4i", 0.1124, 0, 0.4523], ["Lu", "4i", 0.3426, 0, 0.1866], ["Zn", "4i", 0.3508, 0, 0.7909], ["O", "4i", 0.0823, 0, 0.654], ["O", "4i", 0.2536, 0, 0.3692], ["O", "4i", 0.3001, 0, 0.9357], ["O", "4i", 0.4573, 0, 0.721]], "relaxed_in": "r²SCAN", "starting_structure": "a guess, made by putting other elements into a structure that a learned potential had relaxed, and scaling its cell"}, "ground_state": {"method": "r²SCAN", "program": "dft", "energy_above_hull_meV_per_atom": 79, "magnetic_order": "none"}, "notes_on_the_results": {"notes": ["The zone's boundary is listed only where a wave doubles the cell. The softest mode there has 76% of its kinetic energy on Lu, 14% on Zn and 11% on O, and moves the atoms mostly along b.", "The remaining notes are on the crystal's structure and ground state.", "The crystal's relaxation moved far from the starting structure."]}, "run_times": {"this_property": ["r²SCAN single point, 31 runs (14 atoms, 96 k-points): 20 to 37 s each on 4 vCPUs (AMD EPYC), summing to 16 min.", "r²SCAN single point, 87 runs (28 atoms, 48 k-points): 17 to 43 s each on 16 vCPUs (AMD EPYC), summing to 34 min.", "r²SCAN DFPT permittivity and Born charges with their ground state (14 atoms, 54 k-points, further k-points of its own for the field's response): 22 s on 16 vCPUs (AMD EPYC).", "phonopy, phonon spectrum and thermal properties from given force constants (14 atoms): 19 s on 4 vCPUs (Intel Xeon).", "phonopy, phonon density of states from given force constants (14 atoms): 9 s on 4 vCPUs (Intel Xeon).", "phonopy, phonon dispersion from given force constants (14 atoms): 1 s on 4 vCPUs (Intel Xeon).", "Together these used 10 vCPU-hours."]}}